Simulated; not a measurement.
{"property": "ideal tensile strength", "host": "PtCoO2", "host_structure": "delafossite", "load": "tension along [1 0 -1 0]", "series": ["Ideal strengths of delafossite PtCoO2", "The ideal strength of delafossite crystals in tension along [1 0 -1 0]"], "definition": "The crystal is stretched along [1 0 -1 0], which is z, with its atoms and the other five stresses relaxed. The x axis is along [-1 2 -1 0]. The ideal strength is the first peak of the true stress against the engineering strain, along a path that keeps the cell's periodicity and the symmetry that the load leaves. It is an upper bound for a crystal with no defects, and real ones usually fail far below it.", "method": "r²SCAN, PBEsol and RPBE each relaxed the crystal and followed its own path, in VASP 6.6.1 (a patched build), in a cell of 4 atoms with 5,324 k-points and Methfessel–Paxton smearing of 0.2 eV. All values are from plane waves to 600 eV and the PAW datasets Pt_sv_GW, Co_sv_GW and O_GW_new. Stresses were corrected for the basis's Pulay stress. An optimiser of ours relaxed whatever the load's symmetry leaves free, until what was left should change the stress by about 1% or 0.02 GPa, though a point, even the peak, can be some 6% high where the crystal is about to give way. The highest point was then nudged, within that symmetry, and relaxed again more tightly. A fall of under 2% or 0.12 GPa isn't counted as a peak. The peak is the highest calculated point, so its strain can be off by half a step, and its stress can be about 2% low. The runs had no spin, and at the highest stress a start from parallel moments found no lower state. r²SCAN's path was tested near its highest stress, and further back if it was unstable there. The test took the phonons by finite displacements (Phonopy), at the 3 wavevectors of a supercell of 12 atoms with 432 k-points, and long waves in every direction from the elastic constants under that stress. It misses instabilities at other wavevectors, and any that has healed by that strain. Wavevectors are in the conventional cell's reciprocal vectors. There is no spin–orbit coupling, zero-point motion or temperature.", "known_errors": "On the cases calculated so far, the main method missed its check against published measurements, most of them taken from abstracts or at second hand: the limit in tension should be at least the strength of the best whiskers, nanowires and sheets, and was 2.4 times that at the median of 31 axes. But it was over 10% below in 5, mostly fcc metals along [1 1 0], whose measurements are themselves doubtful. Over all, the order was right in 84% of the pairs whose measurements differ by over 30%. In a sample of cases, a finer k-mesh with less smearing moved most peaks by under 1%, but several metals' by up to 7%. Where a curve pauses, the mesh can also decide whether that pause counts as the first peak, and so change the value severalfold. Single points in a second code, our DFT code, on the same structures gave most peak stresses within 2%, and all over 1 GPa within 6%. A metal's first slope is less certain than its peak. ", "peak_stress_GPa": {"r2SCAN": 37.7, "PBEsol": 32.4, "RPBE": 25.3}, "agreement": "The methods span 12.4 GPa, or 39% of their mean size.", "strain_at_the_peak_percent": {"r2SCAN": 20.0, "PBEsol": 17.5, "RPBE": 17.5}, "how_the_path_ends": {"r2SCAN, PBEsol and RPBE": "The stress passes through a smooth peak."}, "earlier_instability": "In r²SCAN no tested phonon or long wave is clearly unstable at a strain of 17.5%, where the stress is 98% of its highest.", "peak_stress_over_modulus_under_this_load_r2SCAN": 0.124, "unstrained_crystal": {"space_group": "R-3m (166)", "conventional_cell_to_which_the_indices_refer": {"r2SCAN": {"a_ang": 2.823, "c_ang": 17.803, "gamma": 120.0}, "PBEsol": {"a_ang": 2.81, "c_ang": 17.712, "gamma": 120.0}, "RPBE": {"a_ang": 2.881, "c_ang": 18.02, "gamma": 120.0}}, "modulus_under_this_load_from_the_elastic_constants_r2SCAN_GPa": 303, "the_same_from_a_parabola_through_the_path's_first_three_points_r2SCAN_GPa": 301, "structure_r2SCAN": {"cell_ang": [[0.0, 5.934, 1.63], [1.411, 5.934, -0.815], [-1.411, 5.934, -0.815]], "atoms_ang": ["Pt 0.000 0.000 0.000", "Co 0.000 8.902 0.000", "O 0.000 1.999 0.000", "O 0.000 15.804 0.000"]}}, "path_r2SCAN": {"columns": ["strain_percent", "stress_GPa", "energy_meV_per_atom", "volume_change_percent", "strain_along_x_percent", "strain_along_y_percent", "the_Co–O_bond_that_stretches_most_ang"], "rows": ["0.0 | 0.0 | 0.0 | 0.0 | 0.0 | 0.0 | 1.896", "1.0 | 2.96 | 0.9 | 0.5 | -0.4 | -0.1 | 1.903", "2.5 | 7.22 | 5.7 | 1.3 | -0.9 | -0.4 | 1.914", "5.0 | 14.0 | 22.3 | 2.6 | -1.6 | -0.7 | 1.935", "7.5 | 20.5 | 49.0 | 4.1 | -2.1 | -1.1 | 1.96", "10.0 | 26.2 | 84.9 | 5.8 | -2.4 | -1.4 | 1.988", "12.5 | 30.9 | 128.6 | 7.4 | -2.8 | -1.7 | 2.021", "15.0 | 34.4 | 178.2 | 9.1 | -3.1 | -2.1 | 2.058", "17.5 | 36.7 | 231.9 | 10.8 | -3.4 | -2.4 | 2.101", "20.0 | 37.7 | 287.8 | 12.6 | -3.6 | -2.6 | 2.15", "22.5 | 37.2 | 343.8 | 14.4 | -3.8 | -2.9 | 2.205", "25.0 | 35.6 | 398.0 | 16.3 | -3.9 | -3.2 | 2.266"]}, "tests_of_stability_r2SCAN": {"columns": ["strain_percent", "lowest_phonon", "stiffness_of_the_softest_long_wave_GPa"], "rows": ["17.5 | 0.29 THz at q = (0.333, -0.667, 0) | 35.4"]}, "path_PBEsol_strain_percent_and_stress_GPa": "0.0 0.01; 1.0 2.83; 2.5 6.83; 5.0 13.1; 7.5 19.0; 10.0 24.5; 12.5 28.8; 15.0 31.3; 17.5 32.4; 20.0 32.2; 22.5 30.2", "path_RPBE_strain_percent_and_stress_GPa": "0.0 0.0; 1.0 2.34; 2.5 5.7; 5.0 11.0; 7.5 15.8; 10.0 20.1; 12.5 23.5; 15.0 25.1; 17.5 25.3; 18.8 25.0; 20.0 24.3", "at_the_highest_stress_r2SCAN": {"space_group": "C2/m (12)", "stresses_xx_yy_zz_yz_xz_xy_GPa_tension_positive": [0.0, 0.08, 37.7, 0.06, 0.0, 0.0], "bonds_in_the_cell_with_their_lengths_unstrained_and_here_ang": ["2 Co–O: 1.90 to 2.15", "4 Co–O: 1.90 to 1.91", "2 Pt–O: 2.00 to 1.98"], "structure": {"cell_ang": [[0.0, 5.778, 1.845], [1.361, 5.778, -1.089], [-1.361, 5.778, -1.089]], "atoms_ang": ["Pt 0.000 0.000 0.000", "Co 0.000 8.667 -0.166", "O 0.000 1.979 -0.063", "O 0.000 15.354 -0.269"]}}, "run_times": ["r²SCAN relaxation of the crystal, in VASP (4 atoms): 6,281 s on 16 vCPUs (AMD EPYC).", "r²SCAN relaxations along the path, in VASP, 11 runs (4 atoms): 1,505 to 4,269 s each on 16 vCPUs (AMD EPYC).", "r²SCAN single point at the peak, and a trial of moments, in VASP (4 atoms): 24,138 s on 16 vCPUs (AMD EPYC).", "r²SCAN phonons and stiffness of the unstrained crystal, in VASP (32 atoms): 22,927 s on 32 vCPUs (AMD EPYC).", "r²SCAN phonons and stiffness of the strained crystal, in VASP (12 atoms): 10,172 s on 32 vCPUs (AMD EPYC).", "PBEsol relaxation of the crystal, in VASP (4 atoms): 387 s on 16 vCPUs (AMD EPYC).", "PBEsol relaxations along the path, in VASP, 5 runs (4 atoms): 1,331 to 1,831 s each on 16 vCPUs (AMD EPYC).", "RPBE relaxation of the crystal, in VASP (4 atoms): 739 s on 16 vCPUs (AMD EPYC).", "RPBE relaxations along the path, in VASP, 4 runs (4 atoms): 1,391 to 1,669 s each on 16 vCPUs (AMD EPYC)."]}